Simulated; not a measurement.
{"formula": "Y2Ni9In", "space_group": "Cmmm", "property": "orbital make-up of the electronic states", "method": {"name": "r²SCAN, with Löwdin's projections of the states", "program": "our DFT code", "known_error": "In our tests on 61 crystals, our DFT code and VASP agreed within 0.05 eV on a centre and 1 point on a share nine times in ten, but another choice of orbitals often changes a share by 10 to 60% of itself, and typically moves a centre by 0.1 eV, or by 0.3 for an early metal's d and 0.7 for a metal's p."}, "notes": ["Our DFT code projects the states on free atoms' orbitals, made orthogonal by Löwdin's method, and our own script averages over energy, so counts and shares are approximate.", "A shell's centre is the mean energy of the middle 80% of its filled states, over all its element's atoms, and its marks are the means around their 10% and 90% points. Its count includes its share of the bonds, so a formally empty shell has one too.", "Energies are from the Fermi level, and states are counted down to −12 eV, or −17 for Y 4d, In 5s and In 5p. A shell may have gaps between its marks, so its centre is a mean and needn't be a level. Weight in a distant band can pull a mark far out, and the centre too.", "Densities of states are of both spins, and are converged to about 5%, except beside narrow peaks and in dips. Those at the Fermi level are averaged over about 0.1 eV, so beside a steep edge they take in its tail.", "The rest of the states lies in shells that aren't named, such as most elements' outer s, or in no orbital, as between the atoms. Most metals' empty p shells aren't projected on, so their neighbours' counts and shares take in part of that weight.", "The d shell of Y is wide enough to take in part of the neighbours' states, so its weight in the filled states and at the Fermi level can be too high.", "These states are calculated without spin–orbit coupling, which would split In 5p."], "caution": "The crystal's structure or ground state is in some doubt; see the notes after the results.", "values": {"filled_shells": {"Y 4d": {"electrons_per_atom": 2.2, "centre_eV": -2.71, "lower_mark_eV": -5.2, "upper_mark_eV": -0.7}, "Ni 3d": {"electrons_per_atom": 8.9, "centre_eV": -1.86, "lower_mark_eV": -3.4, "upper_mark_eV": -0.6}, "In 5s": {"electrons_per_atom": 1.2, "centre_eV": -6.84, "lower_mark_eV": -8.5, "upper_mark_eV": -2.8}, "In 5p": {"electrons_per_atom": 2.5, "centre_eV": -3.49, "lower_mark_eV": -5.8, "upper_mark_eV": -1.1}}, "states_at_the_fermi_level_per_eV_per_atom": 0.72, "mean_states_per_eV_per_atom_in_ranges_from_the_fermi_level": {"−1.5 to 0 eV": 1.96, "−0.3 to 0 eV": 0.84, "0 to 0.3 eV": 0.7, "0 to 1.5 eV": 0.61}, "shares_at_the_fermi_level_percent": {"Ni 3d": 78, "Y 4d": 8, "In 5p": 4, "In 5s": 1, "the rest": 10}, "states_at_the_fermi_level_per_eV_per_atom_of_its_element": {"Y 4d": 0.33, "Ni 3d": 0.75, "In 5s": 0.044, "In 5p": 0.34}}, "structure": {"cell": {"a": 4.836, "b": 8.744, "c": 8.028}, "sites": [["Y", "4k", 0, 0, 0.2264], ["Ni", "2b", 0.5, 0, 0], ["Ni", "4e", 0.25, 0.25, 0], ["Ni", "4f", 0.25, 0.25, 0.5], ["Ni", "8n", 0, 0.3188, 0.244], ["In", "2c", 0.5, 0, 0.5]], "relaxed_in": "r²SCAN", "starting_structure": "a guess, made by putting other elements into a structure that a learned potential had relaxed, and scaling its cell"}, "ground_state": {"method": "r²SCAN", "program": "our DFT code", "energy_above_hull_meV_per_atom": 43, "magnetic_order": "ferromagnetic"}, "notes_on_the_results": {"notes": ["Within 1.5 eV of the Fermi level the density of states, per eV and atom and averaged over about 0.1 eV, is highest (3.16) at −0.90 eV. It stays above half of that from −1.48 to −0.48 eV. Within 1.5 eV of the Fermi level it is lowest (0.53) at +0.50 eV.", "The remaining notes are on the crystal's structure and ground state.", "DFT often gives a metal weak moments that the real one lacks, so this one's may not be real."]}, "run_times": {"this_property": ["Our DFT code, r²SCAN single point with density of states (12 atoms, 405 k-points, 2,048-point k-mesh for the density of states, spin-polarised): 2.6 min on 16 vCPUs (Intel Xeon)."]}}